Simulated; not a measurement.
{"formula": "Ga4GeS7", "space_group": "Pc", "property": "surface energy and band edges", "of": {"face": "(1 0 0)", "terminations": ["Ge, with S at 0.97 Å beneath it as cut", "S, with Ga at 0.23 Å, S at 0.90 Å and S at 1.75 Å beneath it as cut"]}, "method": {"name": "r²SCAN on a slab", "program": "dft"}, "notes": ["The cut breaks 5.0 Ge–S (2.45 to 2.53 Å) and 2.5 Ga–S (2.22 Å) bonds per nm², for the two new faces together.", "The slab's two sides differ, so its energy and stress are their means, and any pair of numbers is in the order of the terminations.", "The slab is bare and stoichiometric. A learned potential (PET-OMat) chose its cut.", "The remaining notes are on the crystal's structure and ground state.", "The gap in r²SCAN is typically 20 to 30% too narrow, by our tests."], "caution": "Some of these results are doubtful; see the notes after them.", "values": {"mean_surface_energy_J_per_m2": null, "ionisation_energy_eV": null, "electron_affinity_eV": null}, "structure": {"cell": {"a": 7.221, "b": 6.451, "c": 12.467, "beta": 107.14}, "sites": [["Ga", "2a", 0, 0.0748, 0], ["Ga", "2a", 0.2566, 0.4228, 0.5094], ["Ga", "2a", 0.3794, 0.2497, 0.2459], ["Ga", "2a", 0.5153, 0.0823, 0.0035], ["Ge", "2a", 0.8726, 0.3213, 0.223], ["S", "2a", 0.0976, 0.0572, 0.1937], ["S", "2a", 0.2206, 0.2492, 0.9305], ["S", "2a", 0.3569, 0.4192, 0.6951], ["S", "2a", 0.4866, 0.2566, 0.4415], ["S", "2a", 0.6151, 0.0608, 0.1971], ["S", "2a", 0.7324, 0.2665, 0.95], ["S", "2a", 0.9668, 0.2579, 0.4321]], "relaxed_in": "r²SCAN", "starting_structure": "a guess, made by putting other elements into another crystal's structure, and relaxing or resizing it with learned potentials", "slab": {"atoms": 72, "thickness_A": 20.7, "surface_cell": {"a": 6.45, "b": 12.47, "gamma": 90.0}}}, "ground_state": {"method": "r²SCAN", "program": "dft", "energy_above_hull_meV_per_atom": 7, "magnetic_order": "none"}, "notes_on_the_results": {"notes": ["As cut, the slab has an electric field inside, from a polar cut or from charge that passes between its sides, and it wasn't relaxed. Another termination of this face needn't have one. Such a field tilts a slab's levels, and makes its energy depend on its thickness. So its figures are unreliable, and none is given as a value."], "on_the_method": {"known_error": "None applies, since it gives no value."}}, "run_times": {"this_property": ["The learned potential PET-OMat, first guess at the structure, which DFT may not use (24 atoms): 12 s on 4 vCPUs (AMD EPYC).", "The learned potential PET-OMat, screening and relaxations of candidate slabs, 5 runs: from 71 s (at most 128 atoms, 1 face) to 5.3 min (at most 128 atoms, 15 faces) on 16 vCPUs (AMD EPYC), summing to 14 min.", "r²SCAN relaxation in a fixed cell, 2 runs (6 k-points, cell with vacuum): 53 s (48 atoms, 5 steps) and 92 s (72 atoms, 6 steps) on 16 vCPUs (Intel Xeon).", "r²SCAN single point, 17 runs: from 39 s (48 atoms, 6 k-points, cell with vacuum) to 21 min (120 atoms, 24 k-points, cell with vacuum) on 16 vCPUs (Intel Xeon), summing to 89 min.", "r²SCAN single point, 5 runs: from 47 s (24 atoms, 24 k-points) to 62 s (24 atoms, 32 k-points) on 4 vCPUs (Intel Xeon), summing to 4.7 min.", "r²SCAN single point with band energies (72 atoms, 6 k-points, bands at 17 k-points, cell with vacuum): 2.2 min on 16 vCPUs (Intel Xeon).", "r²SCAN single point with band energies, 2 runs (24 atoms, bands at 1 k-point): 25 s (24 k-points) and 26 s (12 k-points) on 4 vCPUs (Intel Xeon).", "HSE06 single point with band energies (24 atoms, 24 k-points, bands at 2 k-points): 45 s on 32 vCPUs (Intel Xeon).", "HSE06 single point (48 atoms, 2 k-points, cell with vacuum): 66 s on 16 vCPUs (Intel Xeon).", "Together these used 30 vCPU-hours.", "These runs were for 7 cuts of its faces together."]}}